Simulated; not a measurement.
{"material": "perovskite BaTiO₃ with 2 Sn for Ti in 8 formula units, with its cations in a quasi-random order, stress-free", "wanted": "its energy against competing phases", "series": ["perovskite BaTiO₃ with 2 M for Ti in 8 formula units, with its cations in a quasi-random order, stress-free: M changes", "perovskite ATiO₃ with 2 Sn for Ti in 8 formula units, with its cations in a quasi-random order, stress-free: A changes", "perovskite BaTiO₃ with n times 1 Sn for Ti, with its cations in a quasi-random order, stress-free: the share changes", "perovskite BaMO₃ with 2 Sn for M in 8 formula units, with its cations in a quasi-random order, stress-free: M changes"], "method": "Plane-wave PAW DFT in VASP 6.6.1 (a patched build, r10), at 0 K and without spin, in a neutral periodic cell, Ba₈Ti₆Sn₂O₂₄. It has a cutoff of 600 eV, mostly the GW potentials, a correction for Pulay stress, and 8 k-points, moved a quarter of a step off Γ. Its cations' order is the one in that cell whose pair correlations are nearest to a random alloy's. The learned potential PET-MAD searched for distortions from 34 shaken starts, and PBEsol relaxed its lowest 3 minima and went on from the lowest. As the cell repeats, its added Sn atoms form endless rows of sites under 4 Å apart. Each functional relaxed the atoms and the lattice itself, and went on downhill wherever a vibration at Γ was unstable, alone or with a strain, whose stiffness was taken from the learned potential. So only distortions with this cell's period were tried. Each other phase has its own search and relaxations, in a cell and on a k-mesh of its own. HSE06's energies are for the r²SCAN+rVV10 structures, as PBEsol's on a fine k-mesh plus the hybrid's change from it on a coarse one.", "definitions": "A formula unit is that of the undoped host, BaTiO₃, with its share of any added or missing atoms. Energies have no zero-point or thermal part, and no surfaces. A cell's framework is the bonds of the cations on Ti's sites, up to 1.3 times each one's mean length. The cell counts as its phase while it keeps most of the ideal framework's bonds, gains few others, and keeps roughly its shape, so it may be tilted, distorted, or rebuilt around a dopant. Coordinations are Hoppe's effective ones. Other compounds of these elements, which weren't tried, may lie lower.", "known_errors": ["These energies have no check against measurements for such oxides.", "In four cases, finer k-meshes moved these energies by up to 1.5 meV per formula unit (6% of that difference), and HSE06's by up to 4 meV (1% of that one).", "A doped cell is one arrangement, and not an average over them. So the arrangement, and the cell's shape, can decide the sign of a change, and of a trend with the share.", "The learned potential slightly favours polar forms. Of the first 135 cells that were searched again from another seed, two ended lower, by 1 and 4 meV per formula unit. "], "a_formula_unit_could_split_into": {"perovskite BaTiO₃": 0.75, "perovskite BaSnO₃": 0.25}, "its energy over the compounds into which it could split, in meV per formula unit": {"r²SCAN+rVV10": -4.0, "PBEsol": -3.4, "LDA": 0.0, "HSE06": -5.1, "methods_agree_on_the_sign": "too close to tell"}, "each_phase_in_r²SCAN+rVV10": {"perovskite": {"space_group": "Cm", "a_b_c_A": [4.019, 4.019, 4.076], "volume_per_formula_unit_A3": 65.85, "mean_bond_A_and_coordination": {"Ba": [2.853, 11.9], "Sn": [2.059, 6.0], "Ti": [1.943, 5.0]}, "framework's_bonds": {"ideal": 48, "lost": 0, "new": 0}, "largest_shift_from_an_ideal_site_A": 0.19, "HSE06_gap_eV": 4.09}, "perovskite BaTiO₃": {"space_group": "R3m", "a_b_c_A": [4.005, 4.005, 4.007], "volume_per_formula_unit_A3": 64.27, "mean_bond_A_and_coordination": {"Ba": [2.829, 11.9], "Ti": [1.952, 5.1]}, "framework's_bonds": {"ideal": 24, "lost": 0, "new": 0}, "largest_shift_from_an_ideal_site_A": 0.19, "HSE06_gap_eV": 3.87}, "perovskite BaSnO₃": {"space_group": "Pm-3m", "a_b_c_A": [4.121, 4.121, 4.121], "volume_per_formula_unit_A3": 69.98, "mean_bond_A_and_coordination": {"Ba": [2.914, 12.0], "Sn": [2.06, 6.0]}, "framework's_bonds": {"ideal": 24, "lost": 0, "new": 0}, "largest_shift_from_an_ideal_site_A": 0.0, "HSE06_gap_eV": 2.63}}, "run_times": ["a search with the learned potential PET-MAD, 3 runs (20 to 40 atoms): 73 to 157 s each on 16 vCPUs (AMD EPYC).", "PBEsol relaxation in VASP, 4 runs (40 atoms): 252 to 563 s each on 32 vCPUs (AMD EPYC, Intel Xeon).", "PBEsol forces on displaced atoms in VASP, 4 runs (40 atoms): 1,387 to 3,338 s each on 32 vCPUs (AMD EPYC, Intel Xeon).", "r²SCAN+rVV10 relaxation in VASP (40 atoms): 1,435 s on 32 vCPUs (Intel Xeon).", "PBEsol permittivity and Born charges by perturbation theory in VASP, 2 runs (40 atoms): 2,373 to 2,932 s each on 32 vCPUs (AMD EPYC, Intel Xeon).", "r²SCAN+rVV10 forces on displaced atoms in VASP, 4 runs (40 atoms): 802 to 1,321 s each on 32 vCPUs (AMD EPYC, Intel Xeon).", "r²SCAN+rVV10 relaxation under constant forces in VASP, 2 runs (40 atoms): 2,014 to 2,121 s each on 32 vCPUs (AMD EPYC, Intel Xeon).", "r²SCAN+rVV10 levels on a fine mesh in VASP (40 atoms): 1,109 s on 32 vCPUs (AMD EPYC).", "PBEsol relaxation under constant forces in VASP, 2 runs (40 atoms): 370 to 548 s each on 32 vCPUs (AMD EPYC).", "PBEsol levels on a fine mesh in VASP, 2 runs (40 atoms): 394 to 642 s each on 32 vCPUs (AMD EPYC, Intel Xeon).", "LDA relaxation in VASP (40 atoms): 596 s on 32 vCPUs (Intel Xeon).", "LDA forces on displaced atoms in VASP, 2 runs (40 atoms): 825 to 2,199 s each on 32 vCPUs (AMD EPYC).", "LDA permittivity and Born charges by perturbation theory in VASP (40 atoms): 3,373 s on 32 vCPUs (Intel Xeon).", "LDA relaxation under constant forces in VASP, 3 runs (40 atoms): 441 to 1,247 s each on 32 vCPUs (AMD EPYC, Intel Xeon).", "LDA levels on a fine mesh in VASP (40 atoms): 650 s on 32 vCPUs (AMD EPYC).", "HSE06 single point in VASP, 3 runs (20 to 40 atoms): 410 to 1,092 s each on 32 vCPUs (AMD EPYC).", "dielectric-dependent hybrid single point in VASP (40 atoms): 846 s on 32 vCPUs (Intel Xeon).", "PBEsol relaxation in VASP, 7 runs (20 atoms): 140 to 409 s each on 16 vCPUs (AMD EPYC, Intel Xeon).", "PBEsol forces on displaced atoms in VASP, 4 runs (20 atoms): 578 to 845 s each on 16 vCPUs (AMD EPYC).", "r²SCAN+rVV10 relaxation in VASP, 2 runs (20 atoms): 628 to 1,662 s each on 16 vCPUs (AMD EPYC).", "PBEsol permittivity and Born charges by perturbation theory in VASP, 2 runs (20 atoms): 1,086 to 1,120 s each on 16 vCPUs (AMD EPYC, Intel Xeon).", "r²SCAN+rVV10 forces on displaced atoms in VASP, 4 runs (20 atoms): 716 to 1,218 s each on 16 vCPUs (AMD EPYC).", "LDA relaxation in VASP, 2 runs (20 atoms): 174 to 349 s each on 16 vCPUs (AMD EPYC, Intel Xeon).", "LDA forces on displaced atoms in VASP, 2 runs (20 atoms): 438 to 547 s each on 16 vCPUs (AMD EPYC).", "PBEsol levels on a fine mesh in VASP, 2 runs (20 atoms): 127 to 291 s each on 16 vCPUs (AMD EPYC, Intel Xeon)."]}